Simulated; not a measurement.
{"material": "I4₁/amd Sn(100) on F-43m VFeSb(110)", "family": "metals on semiconductors and insulators", "design": {"substrate": "VFeSb", "film": "Sn", "fit": 1}, "method": "One abrupt interface between two stoichiometric slabs in vacuum, at 0 K, with the film strained to the substrate. Indices are on the axes of each space group's standard setting. Each crystal was relaxed beforehand in r²SCAN+rVV10 in VASP. The learned potential PET-MAD ranked its faces and endings, and with D3 chose the arrangement, and but for magnetic metals and some other magnets set the film's thinning and inner displacements and each slab's far face, which DFT holds as they are. r²SCAN+rVV10 in our DFT code (PAW, 480 eV, dipole correction) relaxed up to 6 Å on each side of the interface, and the same atoms of each slab alone, for up to three pairs of endings. The values are those of the pair with the highest work of separation less the cost of its two cuts, which is the potential's less what the bare slabs gain in DFT. Band edges are those of the unstrained bulk crystals in HSE06, plus any spin–orbit shift from r²SCAN in VASP, lined up by the atoms' potentials in each slab's middle, and followed to the interface along any field there.", "check_against_measurements": {"summary": "The barriers were compared with published measurements on 249 pairs, whatever face was measured and with a pair's two barriers related by its measured gap, and were 0.45 eV off for electrons and 0.53 for holes (root mean square), with the largest misses on wide gaps. Their differences between two substrates under one metal beat predicting none, though for electrons only narrowly without the gaps of over 5 eV, but those between two metals on one substrate didn't: they were 0.44 eV off against 0.38, though 70% of those measured at 0.2 eV or more had the right sign. The works were compared with those of 62 pairs, mostly from liquid drops on ceramics or glass and then raised by 28% (the median by which the solid metals' calculated surface energies exceed their liquids' measured surface tensions), and were 0.76 J/m² too high on average, most of all on nitrides, SiC and diamond, and their differences were worse than predicting none (1.04 against 0.54 J/m²). The dipole is unchecked. Where two metals' barriers were calculated to differ by 0.65 eV or more, the measured difference was typically a third of that, so a ranking of metals is the calculation's, and may not hold in real contacts. The 25 electron barriers that were calculated at 0.6 eV or less, with 1.5 eV or more for holes, were 0.5 eV too low on average. About a fifth of the library was added after this comparison: most of its magnets, ordered alloys and semimetals, every crystal of over 24 atoms, and those with Pr, Nd or a noble gas. Eleven electron barriers with those metals, seven of them Cr's, were then 0.77 eV off, or 0.43 without Cr on BN, which was 2.2 eV too low. Three more were stopped unfinished.", "properties": {"electron barrier": {"bar": "missed, with an error in a change of substrate of 0.63 eV, against a bar of 0.40 and 1.31 for predicting no change", "least_change_taken_as_resolved": "0.65 eV"}, "hole barrier": {"bar": "missed, with an error in a change of substrate of 0.80 eV, against a bar of 0.40 and 1.71 for predicting no change", "least_change_taken_as_resolved": "0.8 eV"}}, "failed": {"a barrier's change between two metals on one substrate": "an error of 0.44 eV, against a bar of 0.40 and 0.38 for predicting no change", "work of separation": "an error in a change of 1.04 J/m², against a bar of 0.45 and 0.54 for predicting no change"}}, "known_limit": "Against measurements of liquid metals on crystals with a gap, this method's works of separation did worse than predicting no change. They are those of ideal, clean faces, and can be many times the measured ones, above all on diamond, SiC and nitrides. Our DFT code often warns that a k-mesh, which is shifted off Γ, lacks the crystal's symmetry. For 107 bulk crystals with that warning, the HSE06 gaps were within 0.1 eV of VASP's. Its effect on the slabs is untested.", "warnings": ["Nothing tests how far the two crystals would react in time, or whether this interface could be grown. Other faces, endings or oxygen contents can give very different values."], "caution": "Some of these results are doubtful; see the notes after them.", "substrate": {"formula": "VFeSb", "space_group": "F-43m", "lattice_lengths_A": [5.738, 5.738, 5.738], "face": "(110)", "cells_in_the_ending": 1, "outer_planes_before_relaxing": "VFeSb, VFeSb at 2.0 Å", "on_the_relaxed_bare_face": "each element's outermost atom lies at a depth of 0.0 Å for Sb, 0.4 Å for Fe and 0.5 Å for V", "hse06_gap_eV": 1.44, "r2scan_rvv10_gap_without_spin_orbit_coupling_eV": 0.6, "spin_orbit_coupling_included": true, "bare_ionisation_energy_eV": 4.93, "bare_electron_affinity_eV": 3.48}, "film": {"formula": "Sn", "space_group": "I4_1/amd", "lattice_lengths_A": [5.836, 5.836, 3.185], "face": "(100)", "cells_in_the_ending": 1, "outer_planes_before_relaxing": "Sn₂, Sn₂ at 2.9 Å", "note": "The lattice lengths are the unstrained crystal's, and the bare levels the strained film's.", "bare_work_function_eV": 4.02}, "fit": "4 cells of Sn(100) on 3 of VFeSb(110), with [010] along [001], in 69.9 Å² and 131 atoms; the film is strained by −1.7% and −4.5% in the plane and +2.0% along its normal", "values": {"electron_barrier_eV": 0.61, "hole_barrier_eV": 0.83, "work_of_separation_J_per_m2": 1.8, "shortest_distance_across_A": 2.65, "interface_dipole_eV": -0.07}, "standard_errors": {}, "definitions": {"electron_barrier_eV": "The substrate's conduction edge less the Fermi level.", "hole_barrier_eV": "The Fermi level less the substrate's valence edge.", "work_of_separation_J_per_m2": "The energy to part the interface into two relaxed slabs, with the film still strained.", "shortest_distance_across_A": "The shortest distance between an atom of the substrate and one of the film.", "interface_dipole_eV": "How far joining raises the film's levels against the substrate's, from where a common vacuum level puts them."}, "search": ["the learned potential PET-MAD, with D3's dispersion, relaxed 32 placings, and has a work of separation of 1.88 J/m² for this one", "VFeSb ends, before relaxing and in one cell of its face, in VFeSb, VFeSb at 2.0 Å", "Sn ends, before relaxing and in one cell of its face, in Sn₂, Sn₂ at 2.9 Å"], "other_endings": [], "bonding": "shortest distance across 2.65 Å (Sn–Fe, the film's atom first); contacts within 1.17 times their covalent radii and 0.7 Å of both atoms' shortest: Sn–Fe 8.6 per nm² at 2.65–2.97 Å, Sn–V 8.6 per nm² at 2.70–3.22 Å, Sn–Sb 4.3 per nm² at 3.04–3.19 Å", "structure": {"cell_A": [[0.0, 5.738, 0.0], [-12.173, 0.0, 0.0], [0.0, 0.0, 46.08]], "symbols": "V Fe Sb V Fe Sb V Fe Sb V Fe Sb V Fe Sb V Fe Sb V Fe Sb V Fe Sb V Fe Sb V Fe Sb V Fe Sb V Fe Sb V Fe Sb V Fe Sb V Fe Sb V Fe Sb V Fe Sb V Fe Sb V Fe Sb V Fe Sb V Fe Sb V Fe Sb V Fe Sb V Fe Sb V Fe Sb V Fe Sb V Fe Sb V Fe Sb V Fe Sb V Fe Sb V Fe Sb V Fe Sb V Fe Sb Sn Sn Sn Sn Sn Sn Sn Sn Sn Sn Sn Sn Sn Sn Sn Sn Sn Sn Sn Sn Sn Sn Sn Sn Sn Sn Sn Sn Sn Sn Sn Sn", "substrate_atoms": 99, "positions_from_the_learned_potential_A": [[-8.12, 5.59, 7.47], [-6.09, 4.2, 7.47], [-8.12, 2.68, 7.04], [-6.09, 2.85, 9.17], [-8.12, 1.35, 9.25], [-6.09, 5.71, 9.38], [-8.11, 5.7, 11.37], [-6.09, 4.27, 11.38], [-8.12, 2.83, 11.27], [-6.09, 2.87, 13.35], [-8.12, 1.43, 13.35], [-6.09, 0.0, 13.35], [-8.12, 0.0, 15.37], [-6.09, 4.3, 15.37], [-8.12, 2.87, 15.37], [-6.09, 2.87, 17.4], [-8.12, 1.43, 17.4], [-6.09, 0.0, 17.4], [-8.12, 0.0, 19.43], [-6.09, 4.3, 19.43], [-8.12, 2.87, 19.43], [-6.09, 2.87, 21.46], [-8.12, 1.43, 21.46], [-6.09, 0.0, 21.46], [-8.09, 0.01, 23.48], [-6.08, 4.3, 23.49], [-8.12, 2.88, 23.47], [-6.08, 2.86, 25.48], [-8.08, 1.4, 25.44], [-6.04, 5.71, 25.54], [-8.15, 5.67, 27.4], [-6.09, 4.37, 27.64], [-8.08, 2.8, 27.47], [-4.06, 5.59, 7.47], [-2.03, 4.2, 7.47], [-4.06, 2.68, 7.04], [-2.03, 2.85, 9.17], [-4.06, 1.35, 9.25], [-2.03, 5.71, 9.38], [-4.06, 5.7, 11.37], [-2.03, 4.27, 11.38], [-4.06, 2.83, 11.27], [-2.03, 2.87, 13.35], [-4.06, 1.43, 13.35], [-2.03, 0.0, 13.35], [-4.06, 0.0, 15.37], [-2.03, 4.3, 15.37], [-4.06, 2.87, 15.37], [-2.03, 2.87, 17.4], [-4.06, 1.43, 17.4], [-2.03, 0.0, 17.4], [-4.06, 0.0, 19.43], [-2.03, 4.3, 19.43], [-4.06, 2.87, 19.43], [-2.03, 2.87, 21.46], [-4.06, 1.43, 21.46], [-2.03, 0.0, 21.46], [-4.04, 0.02, 23.49], [-2.03, 4.32, 23.51], [-4.05, 2.89, 23.47], [-2.03, 2.86, 25.52], [-4.05, 1.43, 25.45], [-2.06, 5.71, 25.58], [-4.08, 5.66, 27.69], [-2.09, 4.41, 27.7], [-4.08, 2.81, 27.48], [-0.0, 5.59, 7.47], [-10.14, 4.2, 7.47], [-0.0, 2.68, 7.04], [-10.14, 2.85, 9.17], [-0.0, 1.35, 9.25], [-10.15, 5.71, 9.38], [-12.17, 5.7, 11.37], [-10.15, 4.27, 11.38], [-0.0, 2.83, 11.27], [-10.14, 2.87, 13.35], [0.0, 1.43, 13.35], [-10.14, 0.0, 13.35], [0.0, 0.0, 15.37], [-10.14, 4.3, 15.37], [0.0, 2.87, 15.37], [-10.14, 2.87, 17.4], [0.0, 1.43, 17.4], [-10.14, 0.0, 17.4], [0.0, 0.0, 19.43], [-10.14, 4.3, 19.43], [0.0, 2.87, 19.43], [-10.14, 2.87, 21.46], [0.0, 1.43, 21.46], [-10.14, 0.0, 21.46], [-0.03, 0.0, 23.48], [-10.16, 4.29, 23.47], [-0.01, 2.87, 23.48], [-10.15, 2.91, 25.5], [-0.03, 1.43, 25.49], [-10.14, 0.03, 25.43], [-12.1, 5.7, 27.42], [-10.11, 4.34, 27.47], [-0.02, 2.85, 27.55], [-1.29, 0.55, 39.04], [-11.48, 3.41, 39.03], [-11.99, 3.41, 36.06], [-0.77, 0.54, 36.06], [-1.27, 0.5, 33.09], [-11.29, 3.33, 33.21], [-0.57, 3.21, 30.55], [-1.17, 0.37, 29.76], [-4.33, 0.55, 39.04], [-2.35, 3.41, 39.03], [-2.86, 3.41, 36.06], [-3.82, 0.54, 36.06], [-4.36, 0.62, 33.09], [-2.27, 3.4, 33.16], [-3.4, 4.05, 30.19], [-4.03, 1.21, 30.21], [-7.37, 0.55, 39.04], [-5.39, 3.41, 39.03], [-5.9, 3.41, 36.06], [-6.86, 0.54, 36.06], [-7.42, 0.5, 32.95], [-5.3, 3.49, 33.1], [-6.55, 3.26, 30.22], [-6.8, 0.34, 29.69], [-10.42, 0.55, 39.04], [-8.43, 3.41, 39.03], [-8.95, 3.41, 36.06], [-9.9, 0.54, 36.06], [-10.43, 0.42, 32.58], [-8.33, 3.38, 33.09], [-9.71, 3.23, 30.06], [-10.14, 0.36, 29.47]], "relaxed_positions_A": [[-8.12, 5.59, 7.47], [-6.09, 4.2, 7.47], [-8.12, 2.68, 7.04], [-6.09, 2.85, 9.17], [-8.12, 1.35, 9.25], [-6.09, 5.71, 9.38], [-8.11, 5.7, 11.37], [-6.09, 4.27, 11.38], [-8.12, 2.83, 11.27], [-6.09, 2.87, 13.35], [-8.12, 1.43, 13.35], [-6.09, 0.0, 13.35], [-8.12, 0.0, 15.37], [-6.09, 4.3, 15.37], [-8.12, 2.87, 15.37], [-6.09, 2.87, 17.4], [-8.12, 1.43, 17.4], [-6.09, 0.0, 17.4], [-8.12, 0.0, 19.43], [-6.09, 4.3, 19.43], [-8.12, 2.87, 19.43], [-6.09, 2.87, 21.46], [-8.12, 1.43, 21.46], [-6.09, 0.0, 21.46], [-8.09, 0.02, 23.48], [-6.08, 4.32, 23.51], [-8.12, 2.9, 23.47], [-6.08, 2.89, 25.49], [-8.09, 1.44, 25.47], [-6.05, 5.76, 25.54], [-8.15, 5.71, 27.41], [-6.08, 4.43, 27.66], [-8.1, 2.85, 27.51], [-4.06, 5.59, 7.47], [-2.03, 4.2, 7.47], [-4.06, 2.68, 7.04], [-2.03, 2.85, 9.17], [-4.06, 1.35, 9.25], [-2.03, 5.71, 9.38], [-4.06, 5.7, 11.37], [-2.03, 4.27, 11.38], [-4.06, 2.83, 11.27], [-2.03, 2.87, 13.35], [-4.06, 1.43, 13.35], [-2.03, 0.0, 13.35], [-4.06, 0.0, 15.37], [-2.03, 4.3, 15.37], [-4.06, 2.87, 15.37], [-2.03, 2.87, 17.4], [-4.06, 1.43, 17.4], [-2.03, 0.0, 17.4], [-4.06, 0.0, 19.43], [-2.03, 4.3, 19.43], [-4.06, 2.87, 19.43], [-2.03, 2.87, 21.46], [-4.06, 1.43, 21.46], [-2.03, 0.0, 21.46], [-4.05, 0.03, 23.49], [-2.03, 4.34, 23.52], [-4.05, 2.9, 23.47], [-2.03, 2.91, 25.54], [-4.06, 1.48, 25.48], [-2.06, 5.77, 25.56], [-4.08, 5.68, 27.68], [-2.1, 4.45, 27.67], [-4.09, 2.83, 27.51], [-0.0, 5.59, 7.47], [-10.14, 4.2, 7.47], [-0.0, 2.68, 7.04], [-10.14, 2.85, 9.17], [-0.0, 1.35, 9.25], [-10.15, 5.71, 9.38], [-12.17, 5.7, 11.37], [-10.15, 4.27, 11.38], [-0.0, 2.83, 11.27], [-10.14, 2.87, 13.35], [0.0, 1.43, 13.35], [-10.14, 0.0, 13.35], [0.0, 0.0, 15.37], [-10.14, 4.3, 15.37], [0.0, 2.87, 15.37], [-10.14, 2.87, 17.4], [0.0, 1.43, 17.4], [-10.14, 0.0, 17.4], [0.0, 0.0, 19.43], [-10.14, 4.3, 19.43], [0.0, 2.87, 19.43], [-10.14, 2.87, 21.46], [0.0, 1.43, 21.46], [-10.14, 0.0, 21.46], [-0.03, 0.02, 23.49], [-10.15, 4.31, 23.49], [-0.01, 2.89, 23.48], [-10.16, 2.93, 25.51], [-0.02, 1.47, 25.5], [-10.15, 0.07, 25.44], [-12.12, 5.73, 27.41], [-10.11, 4.43, 27.51], [-0.0, 2.88, 27.58], [-1.34, 0.42, 39.14], [-11.53, 3.29, 39.14], [-12.05, 3.28, 36.17], [-0.83, 0.41, 36.17], [-1.38, 0.37, 33.18], [-11.27, 3.19, 33.37], [-0.41, 3.12, 30.74], [-1.1, 0.32, 29.85], [-4.39, 0.42, 39.14], [-2.4, 3.29, 39.14], [-2.92, 3.28, 36.17], [-3.87, 0.41, 36.17], [-4.46, 0.56, 33.15], [-2.27, 3.26, 33.22], [-3.24, 3.9, 30.23], [-4.0, 1.04, 30.25], [-7.43, 0.42, 39.14], [-5.44, 3.29, 39.14], [-5.96, 3.28, 36.17], [-6.91, 0.41, 36.17], [-7.49, 0.38, 32.83], [-5.31, 3.42, 33.16], [-6.34, 3.29, 30.25], [-6.87, 0.41, 29.75], [-10.47, 0.42, 39.14], [-8.49, 3.29, 39.14], [-9.0, 3.28, 36.17], [-9.96, 0.41, 36.17], [-10.53, 0.31, 32.77], [-8.32, 3.24, 33.19], [-9.6, 3.22, 30.18], [-10.17, 0.34, 29.59]], "largest_force_eV_per_A": 0.048}, "notes_on_the_results": {"warnings": ["The slab of VFeSb carries a field, by which its levels are put 0.23 eV lower at the interface than in its middle. The values are less sure for that.", "Alone, the slab of VFeSb has states deep in its gap, as a face that isn't fully reconstructed does. Its bare levels, the dipole and the work may therefore be far from a real surface's, and so may the line-up where the crystals hardly bond."]}, "run_times": ["structure search with the learned potential PET-MAD and D3 (131 atoms): 228 s on 16 vCPUs (AMD EPYC).", "r²SCAN+rVV10 potentials and edges of a bulk crystal in our DFT code (3 atoms): 7 s on 16 vCPUs (Intel Xeon).", "HSE06 band edges of a bulk crystal in our DFT code (3 atoms): 13 s on 16 vCPUs (AMD EPYC).", "r²SCAN+rVV10 relaxation of a slab in our DFT code, 3 runs (32 to 131 atoms): 148 to 578 s each on 16 vCPUs (Intel Xeon).", "r²SCAN+rVV10 single point of a slab in our DFT code (131 atoms): 246 s on 60 vCPUs (Intel Xeon).", "r²SCAN+rVV10 single point of a slab in our DFT code, 2 runs (32 to 99 atoms): 45 to 385 s each on 16 vCPUs (Intel Xeon)."]}